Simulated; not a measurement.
{"formula": "Sr2Rh2Br", "space_group": "P6_3/mmc", "property": "Bader charges", "method": {"name": "r²SCAN+rVV10, with Bader's analysis of the density", "program": "our DFT code", "known_error": "In our tests on over 100 crystals, our DFT code's and VASP's mean charges of an element differed by 0.01 e in the median, and by about 0.3 e at most, in perchlorates, where our DFT code's match a calculation with all the electrons."}, "notes": ["A Bader charge is not an oxidation state: in a salt it's usually smaller, and in an alloy it also counts how the atoms share the space.", "Our own script averages the atoms' charges, and gives any maximum of the density on a bond between two like atoms of a non-metal or metalloid to those atoms.", "Electrons between the atoms, as in an electride, count as an atom's unless the density has a maximum there.", "The remaining notes are on the crystal's structure and ground state.", "r²SCAN+rVV10 can give a metal moments that are too large, or that the real one lacks, and can choose the wrong order."], "caution": "The crystal's structure or ground state is in some doubt; see the notes after the results.", "values": {"mean_charges_e": {"Sr": 1.4, "Rh": -0.96, "Br": -0.89}, "mean_basin_volumes_Å3": {"Sr": 20.4, "Rh": 26.7, "Br": 41.9}}, "structure": {"cell": {"a": 4.286, "c": 17.138}, "sites": [["Sr", "4e", 0, 0, 0.1178], ["Rh", "4f", "1/3", "2/3", 0.5017], ["Br", "2c", "1/3", "2/3", 0.25]], "relaxed_in": "r²SCAN+rVV10", "starting_structure": "a guess, made by putting other elements into another crystal's structure, and relaxing or resizing it with learned potentials"}, "ground_state": {"method": "r²SCAN+rVV10", "program": "our DFT code", "energy_above_hull_meV_per_atom": 0, "magnetic_order": "antiferromagnetic", "kind_of_order_is_decided_in_this_method": false}, "notes_on_the_results": {"notes": ["The remaining notes are on the crystal's structure and ground state.", "The magnetic order is undecided, since the lowest states are too close to rank with confidence.", "The ground state leaves out spin–orbit coupling, which is strong on Rh, and can change or remove the moments, and with them the order and any gap."]}, "run_times": {"this_property": ["Our DFT code, r²SCAN+rVV10 single point with Bader charges (10 atoms, 432 k-points, spin-polarised): 32 s on 16 vCPUs (Intel Xeon)."]}}